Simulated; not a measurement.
{"formula": "Mg2NiIr3Ge4", "space_group": "P-4m2", "property": "plasma frequency and Fermi velocity", "method": {"name": "r²SCAN", "program": "The DFT code and BoltzTraP2 26.3.1", "known_error": "In our tests on 28 metals, its plasma frequencies missed the measured ones by 13% in the median and were mostly too high, most of all in the magnets Fe and FeSn, at 1.7 and 2.6 times the measured."}, "notes": ["BoltzTraP2 interpolated the bands from 315 irreducible k-points. The sums over the Fermi surface are at 300 K, without spin–orbit coupling. The plasma frequency is Drude's, unscreened. All electrons are taken to have one mean free path λ, which isn't calculated. Correlations that make electrons heavier are left out."], "values": {"plasma_frequency_eV": 3.77, "rms_fermi_velocity_1e5_m_per_s": 4.69, "resistivity_times_mean_free_path_1e-16_ohm_m2": 17.5, "lowest_plasma_frequency_eV": 2.84, "highest_plasma_frequency_eV": 4.16, "resistivity_times_mean_free_path_along_best_axis_1e-16_ohm_m2": 14.2, "resistivity_times_mean_free_path_along_worst_axis_1e-16_ohm_m2": 32.7}, "structure": {"cell": {"a": 3.898, "c": 10.78}, "sites": [["Mg", "2g", 0, 0.5, 0.242], ["Ni", "1a", 0, 0, 0], ["Ir", "1b", 0.5, 0.5, 0], ["Ir", "2g", 0, 0.5, 0.6418], ["Ge", "1c", 0.5, 0.5, 0.5], ["Ge", "1d", 0, 0, 0.5], ["Ge", "2g", 0, 0.5, 0.867]], "relaxed_in": "r²SCAN", "starting_structure": "a guess, made by putting other elements into a known structure and scaling its cell"}, "ground_state": {"method": "r²SCAN", "program": "dft", "energy_above_hull_meV_per_atom": 109, "magnetic_order": "none"}, "notes_on_the_results": {"notes": ["The plasma frequency is 4.16 eV in the ab plane and 2.84 along c, with a root mean square of 3.77. On their own k-mesh, these sums have 0.40 states per eV and atom at the Fermi level.", "The resistivity times λ is 14.2 × 10⁻¹⁶ Ω m² in the ab plane and 32.7 along c, with a harmonic mean of 17.5."]}, "run_times": {"this_property": ["r²SCAN single point with band energies (10 atoms, 294 k-points, bands at 56 k-points): 27 s on 4 vCPUs (AMD EPYC).", "r²SCAN single point with band energies, 4 runs (10 atoms, 294 k-points): from 18 s (bands at 315 k-points) to 30 s (bands at 320 k-points) on 16 vCPUs (AMD EPYC), summing to 90 s.", "BoltzTraP2, band interpolation and Boltzmann transport, 3 runs (10 atoms, 7 bands): from 6 s (56 irreducible k-points) to 9 s (315 irreducible k-points) on 4 vCPUs (AMD EPYC), summing to 24 s.", "Together these used 27 vCPU-minutes."]}}